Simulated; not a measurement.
{"series": "Sn clusters on monolayer MoSe₂", "what_changes": "the number of atoms", "about": "These values are gathered from the members' own records, and the series may have further members that aren't given here. A pair of members is compared in the methods that have both. The methods disagree on it if two put it in opposite orders, each by more than any stated margin, and it's otherwise too close to tell if one is within that margin. Signs are counted likewise. A percentage is null where the mean size is within the margin. Agreement between methods doesn't show that they're right.", "quantities": [{"quantity": "binding of the last atom, against a lone adatom, in eV", "methods_and_checks": ["Slab DFT in our DFT code, on the lowest flat and heaped clusters that a search with learned potentials and DFT found. Each semilocal method relaxed those, and any hybrid's or VASP's values are single points. A positive binding is a gain. One that breaks or much stretches a bond of the slab counts as reacted, and is used only where no other was found, or where most clusters react. A cluster is heaped if an atom sits on top of others, or stands over 1.2 Å above one and clearly further from the slab, so an upright one counts. Any other is called flat, and can be tilted, puckered or even three-dimensional. Either may be a saddle. This method missed our own marks against measurements. In r²SCAN+rVV10, dimers' binding on metals had a median error of 47% (0.09 eV; always guessing the measured median gives 34%), too strong in 6 of 14, with the right sign in 10 of 11 changes over 0.1 eV. Lone atoms' binding, nearly all on metals, had a median error of 26% (0.53 eV; always guessing the measured median gives 15%), too strong in 21 of 26, with the right sign in 48 of 62 changes over 0.1 eV. Whether the flat cluster of six is the lower gave the observed wetting in 50 of 59 pairs, and wrongly said 'wets' in 9 and 'does not wet' in 0, while guessing that metals alone are wetted gets 50. No nitride, silica or passivated face was among these. The search can miss a form's lowest cluster, and the slab, its mesh or a sheet's cell can be too small. A search of twice the effort from another seed, on 25 random pairs whose surface mostly stays intact, ended over 0.1 eV lower for 8 of 129 structures and as much higher for 1 (by at most 1.2 eV, or 11% of that one's binding against free atoms). It found 6 forms that the first hadn't, and missed 3. With a denser mesh (and a metal one layer thicker) or a wider sheet, the binding per atom of 12 clusters of four against free atoms moved by at most 0.09 eV (2%). Heaped less flat moved by at most 0.11 eV (10% of its mean size), but for one case whose new search missed the lowest heap, by 2.0 eV."], "members": [{"member": "2 atoms", "note": "Its own record lists doubts.", "r²SCAN+rVV10": 1.58, "PBEsol": 1.9, "rev-vdW-DF2": 1.73, "HSE06+D3(BJ)": 1.63}, {"member": "3 atoms", "note": "Its own record lists doubts.", "r²SCAN+rVV10": 1.86, "PBEsol": 2.01, "rev-vdW-DF2": 1.77}, {"member": "4 atoms", "note": "Its flat form's atoms differ in height by 1.0 Å, so that form isn't a level layer. Its own record lists doubts.", "r²SCAN+rVV10": 2.16, "PBEsol": 2.23, "rev-vdW-DF2": 2.14}, {"member": "5 atoms", "note": "Its own record lists doubts.", "r²SCAN+rVV10": 2.08, "PBEsol": 2.35, "rev-vdW-DF2": 2.01}, {"member": "6 atoms", "note": "Its own record lists doubts.", "r²SCAN+rVV10": 2.39, "PBEsol": 2.6, "rev-vdW-DF2": 2.29}], "agreement": {"margin": 0.05, "all methods": {"on_each_member's_sign": {"agree": 5, "disagree": 0}, "on_each_pair's_order": {"agree": 8, "disagree": 1, "too_close_to_tell": 1}}, "PBEsol against r²SCAN+rVV10": {"on_each_member's_sign": {"agree": 5, "disagree": 0}, "on_each_pair's_order": {"agree": 9, "disagree": 1}, "mean_difference": 0.204, "mean_absolute_difference_as_percent_of_the_mean_size": 10.1, "mean_absolute_difference_in_changes_between_members_as_percent_of_their_mean_size": 32.3}, "rev-vdW-DF2 against r²SCAN+rVV10": {"on_each_member's_sign": {"agree": 5, "disagree": 0}, "on_each_pair's_order": {"agree": 9, "disagree": 0, "too_close_to_tell": 1}, "mean_difference": -0.026, "mean_absolute_difference_as_percent_of_the_mean_size": 4.3, "mean_absolute_difference_in_changes_between_members_as_percent_of_their_mean_size": 29.7}}}, {"quantity": "heaped less flat, for the whole cluster (positive if flat is lower), in eV", "methods_and_checks": ["Slab DFT in our DFT code, on the lowest flat and heaped clusters that a search with learned potentials and DFT found. Each semilocal method relaxed those, and any hybrid's or VASP's values are single points. A positive binding is a gain. One that breaks or much stretches a bond of the slab counts as reacted, and is used only where no other was found, or where most clusters react. A cluster is heaped if an atom sits on top of others, or stands over 1.2 Å above one and clearly further from the slab, so an upright one counts. Any other is called flat, and can be tilted, puckered or even three-dimensional. Either may be a saddle. This method missed our own marks against measurements. In r²SCAN+rVV10, dimers' binding on metals had a median error of 47% (0.09 eV; always guessing the measured median gives 34%), too strong in 6 of 14, with the right sign in 10 of 11 changes over 0.1 eV. Lone atoms' binding, nearly all on metals, had a median error of 26% (0.53 eV; always guessing the measured median gives 15%), too strong in 21 of 26, with the right sign in 48 of 62 changes over 0.1 eV. Whether the flat cluster of six is the lower gave the observed wetting in 50 of 59 pairs, and wrongly said 'wets' in 9 and 'does not wet' in 0, while guessing that metals alone are wetted gets 50. No nitride, silica or passivated face was among these. The search can miss a form's lowest cluster, and the slab, its mesh or a sheet's cell can be too small. A search of twice the effort from another seed, on 25 random pairs whose surface mostly stays intact, ended over 0.1 eV lower for 8 of 129 structures and as much higher for 1 (by at most 1.2 eV, or 11% of that one's binding against free atoms). It found 6 forms that the first hadn't, and missed 3. With a denser mesh (and a metal one layer thicker) or a wider sheet, the binding per atom of 12 clusters of four against free atoms moved by at most 0.09 eV (2%). Heaped less flat moved by at most 0.11 eV (10% of its mean size), but for one case whose new search missed the lowest heap, by 2.0 eV."], "members": [{"member": "3 atoms", "note": "Its own record lists doubts.", "r²SCAN+rVV10": 0.31, "PBEsol": 0.14, "rev-vdW-DF2": 0.17}, {"member": "5 atoms", "note": "Its own record lists doubts.", "r²SCAN+rVV10": -0.79, "PBEsol": -0.83, "rev-vdW-DF2": -0.71}, {"member": "6 atoms", "note": "Its own record lists doubts.", "r²SCAN+rVV10": -1.3, "PBEsol": -1.5, "rev-vdW-DF2": -1.25, "HSE06+D3(BJ)": -0.85}], "agreement": {"margin": 0.05, "all methods": {"on_each_member's_sign": {"agree": 3, "disagree": 0}, "on_each_pair's_order": {"agree": 3, "disagree": 0}}, "PBEsol against r²SCAN+rVV10": {"on_each_member's_sign": {"agree": 3, "disagree": 0}, "on_each_pair's_order": {"agree": 3, "disagree": 0}, "mean_difference": -0.137, "mean_absolute_difference_as_percent_of_the_mean_size": 17.1, "mean_absolute_difference_in_changes_between_members_as_percent_of_their_mean_size": 9.9}, "rev-vdW-DF2 against r²SCAN+rVV10": {"on_each_member's_sign": {"agree": 3, "disagree": 0}, "on_each_pair's_order": {"agree": 3, "disagree": 0}, "mean_difference": -0.00333, "mean_absolute_difference_as_percent_of_the_mean_size": 11.3, "mean_absolute_difference_in_changes_between_members_as_percent_of_their_mean_size": 13.7}}}]}